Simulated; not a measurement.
{"reaction": "Ni(Me-amd)2 + Zn(C2H5)2 → Ni(Me-amd)(C2H5) + Zn(Me-amd)(C2H5)", "what": "Exchange of ligands in the gas: Me-amd on Ni changes places with C2H5 on the Zn of Zn(C2H5)2.", "abbreviations": {"Me-amd": "N,N'-dimethylacetamidinate, C4H9N2"}, "about": "One reaction of two uncharged molecules in the gas. The first is a precursor for atomic layer or chemical vapour deposition, a fragment of one or the product of its earlier exchanges, and the other a co-reactant, etchant, by-product or radical that it may meet. Such reactions run where doses overlap, and are only analogues of those on a surface. The reaction was listed by rule, so the same pair may react faster in another way, and its molecules may never have been made. Each is taken as a monomer, though some, such as BH3 and many of Al's, dimerise. Formulas show which atoms are joined, and no multiple bonds.", "method": {"program": "PySCF 2.15.1, in Gaussian basis sets with density fitting. Elements beyond Kr have scalar-relativistic core potentials, and lighter ones no relativity.", "search": "The learned potential OrbMol-v2 searched each molecule's shapes, conformers and spins. It sought the path from random guesses with the bonds half made, and by drawing the free molecules together, and followed each saddle down on both sides. Isomers of one complex are taken to interconvert freely.", "structures": "The lowest few forms of each molecule and the lowest path's saddles were relaxed in ωB97X-D3(BJ), in def2-TZVP with def2-SVP on C and H. So were that path's intermediates, and the reactants' complex and the deepest one where the potential binds them by over 34 kJ/mol, in one whole spin. That functional also gave the harmonic vibrations (by finite differences), the dipoles, the Mayer bond orders and the Hirshfeld charges, whose free atoms are spherical, spin-restricted Hartree–Fock ones.", "energies": "Single points on those structures in def2-TZVPD, with no counterpoise correction. ωB97M-V is the main method, and each molecule has the spin that is lowest in it. Open shells are unrestricted, and so is a singlet saddle, pair's complex or molecule with a partly filled d shell, where ωB97X-D3(BJ) finds that lower. Those states were tested for stability only in that functional, from which the others start. The d⁰ molecules of Cr, Ru and Os were tested too, unless a doubt says otherwise, but are taken as open shells only where all four functionals prefer that by 8 kJ/mol or more, since exact exchange favours it. Other singlet molecules are restricted and untested. r²SCAN has no exact exchange, and usually puts barriers too low. Spin–orbit coupling is left out, but for the levels of free O, OH and halogen atoms, which are from separate first-order PBE0 runs in our DFT code.", "thermal_terms": "Ideal gases at 1 bar, of rigid rotors with unscaled harmonic vibrations, each in one conformer. The entropy of modes under about 100 cm⁻¹ is damped by Grimme's formula. All the methods share these terms.", "rates": "Transition-state theory from the free reactants over each saddle, with Eckart's tunnelling. That is in series with their meeting, as hard spheres 5 Å across, and with the products' parting, by detailed balance with such a meeting (or for a single product, with its falling apart at kT/h). They're forward rates, in the limit of high pressure, with any complex in a steady state. An error of 10 kJ/mol changes one eightfold at 300 °C. The shared entropies' error can be tenfold too, and isn't in the spread."}, "known_errors": ["Against measurements on small molecules, ωB97M-V missed three of our five marks. Its reaction enthalpies are off by 7 kJ/mol on average (8%) in 27 cases with no transition metal, which passed, and by 20 (24%) in 14 with one, which missed. Its 16 rates of abstraction are off threefold on average, which passed. Its 12 other rates are off twentyfold, and their changes between like cases by 106%, which missed. The worst are its only two of transition metals: Ti(NMe2)4 with NH3 is ten million times too slow, for no known reason, and Fe(CO)4 with H2, which changes spin, 20,000 times too fast. Its 20 activation energies are off by 7 kJ/mol (42%), which missed. In that order CCSD(T), which lacks that Ti case, is off by 6%, 16%, elevenfold, eightfold and 21%. Four more cases have no calculated rate. Nearly all the rates are of silanes and germanes, and none is of Mo, W, Ru, Rh or Ir, nor of an exchange between centres, a silylation, an addition to an oxo or a transfer of O.", "In 47 random cases with a rate, most of them small, a separate search from other random starts gave one over ten times higher in 1 (2%), by 300,000 times, and over ten times lower in 2.", "DFT refines only the potential's lowest saddle for a stage, unless that fails. "], "molecules": {"Ni(Me-amd)2": {"spin": "singlet", "other_spins_over_it_kJ_mol": {"triplet": {"ωB97M-V": 24.0, "PW6B95-D3(BJ)": 24.0, "PBE0-D3(BJ)": 18.0, "r²SCAN-D4": 35.5}}, "reacting_bonds": ["Ni–N 1.92 Å, order 0.61; summed over that group's 2 donor atoms, 1.21"], "charges_e": ["Ni +0.18"], "dipole_D": 0.03, "symmetry_number": 2}, "Zn(C2H5)2": {"spin": "singlet", "reacting_bonds": ["Zn–C 1.96 Å, order 0.97"], "charges_e": ["Zn +0.48"], "dipole_D": 0.13, "symmetry_number": 2}, "Ni(Me-amd)(C2H5)": {"spin": "singlet", "other_spins_over_it_kJ_mol": {"triplet": {"ωB97M-V": 20.7, "PW6B95-D3(BJ)": 25.3, "PBE0-D3(BJ)": 16.1, "r²SCAN-D4": 42.3}}, "reacting_bonds": ["Ni–C 1.87 Å, order 0.97"], "charges_e": ["Ni +0.13"], "dipole_D": 1.31, "symmetry_number": 1}, "Zn(Me-amd)(C2H5)": {"spin": "singlet", "reacting_bonds": ["Zn–N 2.03 Å, order 0.52; summed over that group's 2 donor atoms, 1.00"], "charges_e": ["Zn +0.49"], "dipole_D": 2.9, "symmetry_number": 1}}, "reaction_enthalpy_at_298_K_kJ_mol": {"ωB97M-V": 35.7, "PW6B95-D3(BJ)": 33.3, "PBE0-D3(BJ)": 34.4, "r²SCAN-D4": 22.8, "range": "12.9 kJ/mol, 41% of their mean size", "signs": "agree"}, "of_which_zero_point_kJ_mol": -2.0, "reaction_entropy_at_298_K_J_mol_K": 7.4, "ωB97M-V_reaction_free_energy_at_1_bar_kJ_mol": {"100 °C": 32.4, "200 °C": 30.8, "300 °C": 29.0, "400 °C": 27.1}, "paths": [{"whole_spin": "singlet", "tries": 244, "path": "The lowest found. A lower one may exist.", "stages": [{"saddle_between": "the reactants' complex and the products' complex, by descents in DFT", "imaginary_mode_cm-1": "101i", "enthalpy_over_the_free_reactants_at_298_K_kJ_mol": {"ωB97M-V": -21.8, "PW6B95-D3(BJ)": -20.5, "PBE0-D3(BJ)": -24.1, "r²SCAN-D4": -22.4, "range": "3.6 kJ/mol, 16% of their mean size", "signs": "agree"}, "of_which_zero_point_kJ_mol": 2.9, "entropy_at_298_K_J_mol_K": -201.9, "parting": ["Ni–N 1.92 Å, order 0.53; summed over that group's 2 donor atoms, 0.68", "Zn–C 2.05 Å, order 0.79"], "forming": ["Ni–C 2.43 Å, order 0.24", "Zn–N 2.10 Å, order 0.40"], "other_bonds_between_the_two": ["Ni–Zn 2.53 Å, order 0.13"], "charge_on_the_first_reactants_atoms_e": 0.08, "spin_on_them": -0.06, "structure_Å": "Ni 0.00 0.00 0.00; C -2.41 0.69 1.99; H -3.21 -0.01 1.71; H -1.88 0.26 2.86; H -2.89 1.62 2.35; N -1.46 0.94 0.93; C -1.80 1.50 -0.22; C -3.15 2.10 -0.51; H -3.83 1.32 -0.88; H -3.08 2.87 -1.29; H -3.59 2.55 0.39; N -0.81 1.39 -1.10; C -0.98 1.64 -2.51; H -1.65 0.91 -3.00; H -1.38 2.66 -2.71; H 0.00 1.57 -3.01; C 3.61 0.10 -0.73; H 4.38 -0.68 -0.84; H 3.53 0.61 -1.70; H 3.97 0.84 0.01; N 2.30 -0.45 -0.38; C 2.16 -1.03 0.83; C 3.35 -1.45 1.65; H 3.06 -2.03 2.53; H 3.89 -0.55 1.99; H 4.05 -2.04 1.04; N 0.92 -1.15 1.23; C 0.50 -1.81 2.44; H 1.00 -2.78 2.59; H -0.58 -2.00 2.39; H 0.68 -1.19 3.34; Zn 1.15 -0.93 -2.06; C 2.03 -0.57 -3.80; H 2.97 -1.14 -3.86; H 2.34 0.49 -3.83; C 1.15 -0.89 -5.02; H 0.85 -1.95 -5.04; H 0.21 -0.30 -5.00; H 1.64 -0.67 -5.98; C -0.58 -1.86 -1.46; H -1.16 -1.81 -2.40; H -1.32 -1.54 -0.69; C -0.16 -3.30 -1.16; H 0.48 -3.72 -1.95; H -1.02 -3.99 -1.05; H 0.42 -3.36 -0.22"}], "lowest_complexes_found": [{"what": "the products' complex", "enthalpy_over_the_free_reactants_at_298_K_kJ_mol": {"ωB97M-V": -131.3, "PW6B95-D3(BJ)": -123.6, "PBE0-D3(BJ)": -128.0, "r²SCAN-D4": -154.3, "range": "30.7 kJ/mol, 23% of their mean size", "signs": "agree"}, "entropy_at_298_K_J_mol_K": -216.5, "parting": ["Ni–N 1.89 Å, order 0.61", "Zn–C 3.81 Å, order 0.00"], "forming": ["Ni–C 1.90 Å, order 1.04", "Zn–N 1.97 Å, order 0.67; summed over that group's 2 donor atoms, 0.69"], "other_bonds_between_the_two": ["Ni–Zn 2.51 Å, order 0.14", "N–Zn 2.12 Å, order 0.31"], "charge_on_the_first_reactants_atoms_e": -0.01}, {"what": "the reactants' complex", "enthalpy_over_the_free_reactants_at_298_K_kJ_mol": {"ωB97M-V": -58.0, "PW6B95-D3(BJ)": -53.3, "PBE0-D3(BJ)": -53.3, "r²SCAN-D4": -59.6, "range": "6.3 kJ/mol, 11% of their mean size", "signs": "agree"}, "entropy_at_298_K_J_mol_K": -197.0, "parting": ["Ni–N 1.91 Å, order 0.56; summed over that group's 2 donor atoms, 1.08", "Zn–C 1.99 Å, order 0.96"], "forming": ["Ni–C 3.51 Å, order 0.00", "Zn–N 2.23 Å, order 0.17"], "charge_on_the_first_reactants_atoms_e": 0.2}]}], "rates": {"°C": [100, 200, 300, 400], "log10_rate_constant_cm3_per_molecule_and_s": {"ωB97M-V": [-14.4, -14.4, -14.6, -14.8], "PW6B95-D3(BJ)": [-14.3, -14.5, -14.8, -14.9], "PBE0-D3(BJ)": [-14.1, -14.1, -14.4, -14.6], "r²SCAN-D4": [-13.9, -14.3, -14.6, -14.7], "range": [0.5, 0.4, 0.4, 0.3]}, "ωB97M-V_log10_chance_per_collision": [-4.8, -4.8, -5.1, -5.3], "ωB97M-V_limited_at_300_°C_by": "a saddle", "ωB97M-V_tunnelling_factor_at_the_highest_saddle": [1.0, 1.0, 1.0, 1.0]}, "doubts": ["Some of these results are doubtful; see the notes after them."], "notes_on_the_results": {"doubts": ["The singlet saddle mixes spins (⟨S²⟩ is 0.59 in ωB97M-V, for 0), so one determinant describes it poorly, and nothing was projected out.", "Its highest saddle lies below the free reactants in electronic energy, where transition-state theory overstates the rate. No barrier was sought on the way into the complex before it."]}, "run_times": ["search over shapes, conformers and spins, with the learned potential OrbMol-v2 (31 atoms): 342 s on 16 vCPUs (AMD EPYC).", "ωB97X-D3(BJ) relaxations and vibrations, and single points in four functionals, in PySCF (31 atoms): 16,177 s on 16 vCPUs (AMD EPYC).", "search over shapes, conformers and spins, with the learned potential OrbMol-v2, 3 runs (15 to 23 atoms): 30 to 187 s each on 4 vCPUs (AMD EPYC).", "ωB97X-D3(BJ) relaxations and vibrations, and single points in four functionals, in PySCF, 3 runs (15 to 23 atoms): 303 to 13,560 s each on 8 vCPUs (AMD EPYC).", "search for a reaction's path, with the learned potential OrbMol-v2 (46 atoms): 2,841 s on 16 vCPUs (Intel Xeon).", "a saddle search in PySCF, with no result as it passed its time limit: 60,004 s on 32 vCPUs (AMD EPYC).", "ωB97X-D3(BJ) saddle search and vibrations, and single points in four functionals, in PySCF (46 atoms): 47,051 s on 60 vCPUs (Intel Xeon).", "ωB97X-D3(BJ) relaxation of a complex, its vibrations, and single points in four functionals, in PySCF, 2 runs (46 atoms): 24,161 to 28,863 s each on 32 vCPUs (AMD EPYC, Intel Xeon).", "search for a reaction's path, with the learned potential OrbMol-v2 (46 atoms): 6,857 s on 32 vCPUs (AMD EPYC)."]}